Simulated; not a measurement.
{"material": "amorphous Mg₃₈Si₃₄Al₁₄La₁₄ oxide", "family": "silicate, aluminate and oxynitride glasses", "design": {"Al": 14, "Mg": 38, "Sr": 0, "La": 14, "Y": 0, "Sc": 0, "Ta": 0, "Ti": 0, "nitrogen": 0}, "nominal_atomic_percent": {"Mg": 15.32, "Si": 13.71, "Al": 5.64, "La": 5.64, "O": 59.68}, "method": "One small cell of this glass, which a learned potential quenched from the melt. r²SCAN in the DFT code relaxed the atoms without spin, in a cell whose volume the potential had set, and HSE06 was run on the result. A gap lies between a cell's highest filled and lowest empty levels at Γ, so tail and defect states count. The formation energy is from the elements' crystals and O₂ and N₂ molecules, with no correction. The quench is many orders of magnitude faster than any real melt's, and the glass has no hydrogen or pores, so a deposited film may be denser or lighter. This composition may crystallise or unmix when it is really melted.", "check_against_measurements": "None of these values has been checked against measurements.", "atoms_in_the_cell": {"Al": 5, "La": 5, "Mg": 12, "O": 49, "Si": 11}, "shows_crystalline_order": false, "formation_energy_ev_per_atom": -3.106, "r2scan_gap_ev": 4.351, "hse06_gap_ev": 5.546, "relaxation": {"converged": true, "steps": 7, "energy_change_ev": -0.079, "largest_force_left_ev_per_angstrom": 0.015}, "structure_from_the_learned_potential": {"cubic_cell_side_angstrom": 10.212, "positions_angstrom": {"Al": [[3.861, 6.412, 8.277], [3.596, 9.181, 9.584], [1.011, 8.216, 8.045], [10.0, 5.144, 3.565], [0.63, 2.989, 4.943]], "La": [[0.462, 2.569, 1.191], [0.237, 5.319, 7.011], [7.952, 1.826, 6.761], [1.429, 6.867, 1.166], [2.197, 1.381, 7.67]], "Mg": [[4.832, 1.834, 10.116], [5.343, 3.945, 7.49], [6.805, 2.147, 2.437], [2.042, 0.556, 3.785], [5.278, 5.235, 2.795], [7.062, 7.903, 1.794], [6.785, 9.415, 4.477], [10.017, 8.257, 4.524], [2.789, 8.504, 5.535], [5.391, 9.425, 7.53], [8.41, 10.175, 9.822], [2.615, 5.716, 4.052]], "O": [[0.247, 10.016, 3.628], [1.19, 4.7, 5.005], [3.667, 4.174, 3.343], [7.835, 0.78, 3.415], [6.073, 0.759, 5.681], [6.93, 3.898, 6.2], [3.705, 6.697, 2.513], [8.204, 5.606, 9.699], [8.826, 1.988, 9.141], [2.327, 1.969, 2.424], [6.828, 3.813, 3.503], [4.238, 2.474, 6.71], [0.953, 8.026, 6.222], [1.548, 3.819, 8.173], [8.278, 7.311, 7.701], [6.058, 5.892, 4.638], [7.312, 9.841, 7.95], [3.668, 10.176, 6.223], [5.12, 5.872, 7.128], [8.472, 9.094, 5.638], [4.166, 1.606, 4.115], [6.759, 5.935, 1.653], [2.002, 9.407, 8.874], [8.495, 8.563, 2.935], [3.643, 6.784, 5.316], [3.918, 4.816, 9.079], [5.795, 8.221, 5.918], [3.367, 8.771, 1.066], [4.434, 0.356, 8.966], [9.731, 3.096, 6.302], [9.487, 0.426, 1.28], [0.029, 7.2, 9.341], [9.77, 9.444, 8.028], [6.31, 2.952, 8.887], [2.862, 2.469, 9.85], [1.64, 1.662, 5.368], [8.679, 5.407, 4.745], [10.158, 3.325, 3.323], [5.549, 8.664, 2.804], [7.936, 8.238, 0.048], [6.87, 1.179, 0.488], [7.852, 3.492, 0.916], [0.818, 6.638, 3.384], [4.929, 2.493, 1.776], [2.145, 6.715, 8.125], [4.528, 7.941, 8.751], [1.717, 4.686, 0.493], [9.414, 5.391, 1.817], [2.982, 9.043, 3.637]], "Si": [[7.206, 4.668, 4.801], [4.535, 1.267, 5.666], [7.462, 2.451, 9.886], [8.446, 8.903, 7.221], [3.752, 2.633, 2.88], [3.974, 8.334, 2.549], [5.201, 6.749, 5.758], [8.605, 7.138, 9.312], [8.012, 5.136, 1.058], [2.542, 4.021, 9.455], [9.066, 10.112, 2.781]]}}, "structure_relaxed_by_dft": {"cubic_cell_side_angstrom": 10.212, "positions_angstrom": {"Al": [[3.87, 6.42, 8.276], [3.611, 9.179, 9.579], [1.007, 8.228, 8.038], [9.994, 5.149, 3.562], [0.678, 3.009, 4.972]], "La": [[0.477, 2.586, 1.223], [0.266, 5.334, 7.041], [7.97, 1.834, 6.714], [1.422, 6.907, 1.15], [2.226, 1.373, 7.69]], "Mg": [[4.832, 1.833, 10.126], [5.35, 3.943, 7.477], [6.807, 2.137, 2.43], [2.04, 0.546, 3.792], [5.265, 5.205, 2.781], [7.061, 7.882, 1.803], [6.772, 9.417, 4.487], [9.976, 8.283, 4.553], [2.776, 8.501, 5.526], [5.39, 9.438, 7.514], [8.402, 10.167, 9.811], [2.632, 5.707, 4.05]], "O": [[0.232, 10.025, 3.638], [1.192, 4.732, 5.033], [3.673, 4.145, 3.384], [7.839, 0.782, 3.413], [6.064, 0.744, 5.701], [6.942, 3.912, 6.189], [3.713, 6.684, 2.505], [8.209, 5.6, 9.685], [8.81, 1.983, 9.123], [2.338, 1.957, 2.42], [6.827, 3.804, 3.499], [4.239, 2.471, 6.695], [0.937, 8.016, 6.211], [1.552, 3.826, 8.21], [8.252, 7.328, 7.703], [6.043, 5.895, 4.621], [7.298, 9.857, 7.97], [3.659, 10.168, 6.235], [5.113, 5.868, 7.107], [8.462, 9.13, 5.661], [4.167, 1.562, 4.105], [6.737, 5.922, 1.634], [2.016, 9.395, 8.872], [8.497, 8.559, 2.939], [3.638, 6.803, 5.299], [3.926, 4.836, 9.1], [5.789, 8.222, 5.911], [3.37, 8.749, 1.059], [4.423, 0.367, 8.964], [9.753, 3.1, 6.306], [9.481, 0.436, 1.283], [0.023, 7.19, 9.319], [9.757, 9.446, 8.043], [6.291, 2.936, 8.884], [2.894, 2.491, 9.853], [1.659, 1.659, 5.369], [8.672, 5.42, 4.727], [10.194, 3.333, 3.343], [5.55, 8.665, 2.793], [7.947, 8.226, 0.066], [6.862, 1.179, 0.486], [7.835, 3.484, 0.904], [0.834, 6.617, 3.351], [4.929, 2.503, 1.785], [2.152, 6.713, 8.112], [4.537, 7.953, 8.738], [1.738, 4.696, 0.518], [9.388, 5.365, 1.821], [2.978, 9.027, 3.628]], "Si": [[7.202, 4.684, 4.788], [4.532, 1.254, 5.664], [7.454, 2.438, 9.871], [8.424, 8.927, 7.243], [3.759, 2.615, 2.894], [3.977, 8.32, 2.551], [5.189, 6.753, 5.74], [8.598, 7.137, 9.304], [7.995, 5.124, 1.038], [2.562, 4.037, 9.475], [9.064, 10.107, 2.78]]}}, "run_times": ["a learned potential's quench at 7 K/ps in LAMMPS, 4 melts to a run, 4 runs (399 to 404 atoms): 2,937 to 3,456 s each on 4 vCPUs (AMD EPYC).", "a learned potential's quench of 6 small cells in LAMMPS (82 atoms): 205 s on 4 vCPUs (AMD EPYC).", "r²SCAN relaxation, 6 runs (77 to 82 atoms): 44 to 59 s each on 16 vCPUs (Intel Xeon).", "r²SCAN single point, 6 runs (77 to 82 atoms): 8 to 14 s each on 16 vCPUs (Intel Xeon).", "HSE06 single point, 6 runs (77 to 82 atoms): 23 to 39 s each on 16 vCPUs (Intel Xeon)."]}